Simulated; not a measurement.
{"material": "amorphous Si₉₅Al₅ oxynitride with 37% N", "family": "silicate, aluminate and oxynitride glasses", "design": {"Al": 5, "Mg": 0, "Sr": 0, "La": 0, "Y": 0, "Sc": 0, "Ta": 0, "Ti": 0, "nitrogen": 37}, "nominal_atomic_percent": {"Si": 35.62, "Al": 1.88, "O": 39.38, "N": 23.12}, "method": "One small cell of this glass, which a learned potential quenched from the melt. r²SCAN in the DFT code relaxed the atoms without spin, in a cell whose volume the potential had set, and HSE06 was run on the result. A gap lies between a cell's highest filled and lowest empty levels at Γ, so tail and defect states count. The formation energy is from the elements' crystals and O₂ and N₂ molecules, with no correction. The quench is many orders of magnitude faster than any real melt's, and the glass has no hydrogen or pores, so a deposited film may be denser or lighter. This composition may crystallise, unmix or lose nitrogen when it is really melted.", "check_against_measurements": "None of these values has been checked against measurements.", "atoms_in_the_cell": {"Al": 2, "N": 18, "O": 32, "Si": 28}, "shows_crystalline_order": false, "formation_energy_ev_per_atom": -2.162, "r2scan_gap_ev": 4.195, "hse06_gap_ev": 5.196, "relaxation": {"converged": true, "steps": 7, "energy_change_ev": -0.106, "largest_force_left_ev_per_angstrom": 0.019}, "structure_from_the_learned_potential": {"cubic_cell_side_angstrom": 10.018, "positions_angstrom": {"Al": [[4.204, 8.561, 0.474], [4.547, 0.104, 3.217]], "N": [[8.271, 6.001, 8.621], [1.048, 6.566, 2.134], [2.438, 0.439, 6.794], [3.319, 9.667, 1.774], [3.083, 2.449, 4.94], [9.493, 5.635, 3.827], [0.799, 9.7, 2.143], [10.002, 1.252, 7.685], [6.437, 4.855, 9.801], [6.647, 2.362, 1.027], [5.527, 1.655, 3.582], [4.729, 4.177, 4.83], [8.438, 8.105, 2.123], [2.935, 9.738, 4.433], [2.065, 5.417, 5.108], [5.762, 8.807, 3.432], [2.275, 4.614, 0.304], [8.825, 0.545, 0.228]], "O": [[8.603, 5.509, 1.319], [4.287, 9.325, 8.924], [8.851, 3.396, 9.883], [1.441, 0.334, 9.492], [2.832, 5.22, 7.709], [9.508, 8.564, 8.338], [2.382, 4.154, 3.009], [9.356, 3.44, 5.647], [6.677, 9.804, 7.693], [4.446, 3.646, 1.625], [0.539, 1.264, 5.018], [5.938, 8.41, 0.789], [2.19, 2.11, 1.291], [0.674, 6.668, 9.603], [7.975, 1.253, 5.973], [3.166, 7.169, 0.393], [3.408, 7.437, 3.296], [5.883, 7.347, 8.221], [5.505, 1.935, 6.351], [4.41, 3.379, 9.155], [7.229, 2.098, 8.424], [5.179, 6.705, 5.192], [6.039, 6.515, 2.659], [7.302, 5.057, 5.142], [8.076, 0.748, 2.695], [2.596, 7.66, 6.62], [2.144, 2.768, 8.252], [1.112, 7.86, 4.235], [4.742, 8.993, 6.378], [0.443, 6.375, 7.048], [5.86, 5.074, 7.186], [7.891, 3.237, 3.413]], "Si": [[2.006, 6.152, 6.655], [1.95, 0.511, 1.193], [8.557, 4.32, 4.469], [2.819, 3.6, 1.56], [6.794, 1.282, 7.095], [1.101, 6.24, 3.893], [2.949, 4.053, 8.834], [5.39, 8.843, 7.87], [7.908, 2.034, 9.916], [1.68, 1.27, 8.036], [2.143, 8.677, 3.173], [9.689, 6.915, 8.368], [1.859, 6.28, 0.632], [5.5, 3.557, 0.382], [7.005, 2.017, 2.736], [6.531, 5.893, 8.406], [6.659, 8.019, 2.176], [9.074, 9.757, 1.87], [8.152, 4.879, 9.954], [3.172, 9.062, 6.132], [9.696, 0.045, 8.883], [2.143, 1.095, 5.205], [9.468, 1.853, 6.101], [9.298, 6.544, 2.305], [5.783, 5.255, 5.585], [4.866, 2.462, 4.935], [4.996, 7.31, 3.703], [3.024, 4.124, 4.519]]}}, "structure_relaxed_by_dft": {"cubic_cell_side_angstrom": 10.018, "positions_angstrom": {"Al": [[4.212, 8.527, 0.48], [4.555, 0.104, 3.229]], "N": [[8.28, 6.011, 8.621], [1.08, 6.606, 2.134], [2.432, 0.414, 6.787], [3.281, 9.596, 1.799], [3.072, 2.414, 4.917], [9.48, 5.64, 3.795], [0.751, 9.733, 2.14], [10.007, 1.262, 7.659], [6.445, 4.899, 9.835], [6.622, 2.373, 1.001], [5.505, 1.678, 3.568], [4.715, 4.162, 4.864], [8.429, 8.121, 2.11], [2.95, 9.7, 4.446], [2.044, 5.4, 5.113], [5.753, 8.806, 3.424], [2.268, 4.595, 0.315], [8.787, 0.558, 0.206]], "O": [[8.667, 5.53, 1.295], [4.276, 9.339, 8.947], [8.842, 3.405, 9.88], [1.419, 0.349, 9.487], [2.806, 5.197, 7.712], [9.52, 8.574, 8.363], [2.379, 4.145, 3.016], [9.358, 3.425, 5.599], [6.68, 9.829, 7.734], [4.46, 3.706, 1.642], [0.542, 1.253, 5.012], [5.946, 8.421, 0.789], [2.271, 2.08, 1.313], [0.695, 6.672, 9.593], [7.961, 1.255, 5.96], [3.192, 7.13, 0.364], [3.424, 7.381, 3.304], [5.897, 7.375, 8.257], [5.486, 1.917, 6.359], [4.415, 3.405, 9.159], [7.244, 2.143, 8.389], [5.178, 6.69, 5.189], [6.074, 6.516, 2.672], [7.302, 5.047, 5.161], [8.036, 0.762, 2.679], [2.635, 7.627, 6.639], [2.161, 2.739, 8.26], [1.129, 7.852, 4.251], [4.762, 9.01, 6.403], [0.435, 6.388, 7.044], [5.863, 5.085, 7.203], [7.856, 3.266, 3.382]], "Si": [[1.995, 6.145, 6.659], [1.938, 0.495, 1.212], [8.544, 4.328, 4.447], [2.839, 3.597, 1.575], [6.788, 1.286, 7.089], [1.088, 6.23, 3.898], [2.943, 4.04, 8.845], [5.393, 8.862, 7.9], [7.895, 2.053, 9.893], [1.686, 1.249, 8.031], [2.178, 8.616, 3.153], [9.697, 6.926, 8.377], [1.872, 6.273, 0.624], [5.496, 3.6, 0.388], [6.975, 2.038, 2.717], [6.541, 5.912, 8.416], [6.653, 8.02, 2.172], [9.04, 9.775, 1.856], [8.164, 4.893, 9.953], [3.187, 9.042, 6.14], [9.683, 0.069, 8.872], [2.138, 1.055, 5.194], [9.455, 1.845, 6.069], [9.314, 6.585, 2.289], [5.778, 5.252, 5.597], [4.851, 2.448, 4.941], [5.018, 7.302, 3.702], [3.011, 4.106, 4.537]]}}, "run_times": ["a learned potential's quench at 7 K/ps in LAMMPS, 4 melts to a run, 4 runs (400 atoms): 4,828 to 4,885 s each on 4 vCPUs (AMD EPYC).", "a learned potential's quench of 6 small cells in LAMMPS (80 atoms): 255 s on 4 vCPUs (AMD EPYC).", "r²SCAN relaxation, 6 runs (80 atoms): 14 to 22 s each on 16 vCPUs (AMD EPYC, Intel Xeon).", "r²SCAN single point, 6 runs (80 atoms): 5 to 14 s each on 16 vCPUs (AMD EPYC, Intel Xeon).", "HSE06 single point, 6 runs (80 atoms): 10 to 15 s each on 16 vCPUs (AMD EPYC)."]}